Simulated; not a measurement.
{"series": "Ordered monolayers: R = pentafluorophenyl; bare wurtzite ZnO(10-10); 2.39 molecules per nm²", "what_changes": "the head", "about": "These values are gathered from the members' own records, and the series may have further members that aren't given here. A pair of members is compared in the methods that have both. The methods disagree on it if two put it in opposite orders, each by more than any stated margin, and it's otherwise too close to tell if one is within that margin. Signs are counted likewise. A percentage is null where the mean size is within the margin. Agreement between methods doesn't show that they're right.", "quantities": [{"quantity": "the energy of the equation, per molecule, in eV", "methods_and_checks": ["Plane-wave PAW DFT in VASP 6.6.1, at 0 K with no vibrations. rev-vdW-DF2 relaxed the structures, and r²SCAN+rVV10, optB88-vdW and BEEF-vdW are single points on those. These calculations missed our marks against measured monolayers, as their changes of work function are off by 69 to 87%, mostly too negative, and their energies are unchecked. A second, harder search of 55 random layers found a packing over 0.1 eV lower for 3 of them, by up to 0.3 eV (16%). It moved their changes of work function, which depend strongly on the packing, by about 0.14 eV (12%) on average, and by up to 1.6 eV."], "members": [{"member": "R–COOH → RCOO* + H*", "rev-vdW-DF2": -2.72, "r²SCAN+rVV10": -3.08, "optB88-vdW": -3.05, "BEEF-vdW": -2.51}, {"member": "R–PO(OH)₂ → RPO₃H* + H*", "note": "Protons moved as it relaxed. In each cell the molecules have given 3 to the face, where by the equation they give 2. The values are of the relaxed structure.", "rev-vdW-DF2": -3.57, "r²SCAN+rVV10": -3.91, "optB88-vdW": -3.86, "BEEF-vdW": -3.3}, {"member": "R–SH → RS* + H*", "rev-vdW-DF2": -2.24, "r²SCAN+rVV10": -2.5, "optB88-vdW": -2.47, "BEEF-vdW": -2.09}], "agreement": {"margin": 0.1, "all methods": {"on_each_member's_sign": {"agree": 3, "disagree": 0}, "on_each_pair's_order": {"agree": 3, "disagree": 0}}, "r²SCAN+rVV10 against rev-vdW-DF2": {"on_each_member's_sign": {"agree": 3, "disagree": 0}, "on_each_pair's_order": {"agree": 3, "disagree": 0}, "mean_difference": -0.32, "mean_absolute_difference_as_percent_of_the_mean_size": 11.3, "mean_absolute_difference_in_changes_between_members_as_percent_of_their_mean_size": 7.5}, "optB88-vdW against rev-vdW-DF2": {"on_each_member's_sign": {"agree": 3, "disagree": 0}, "on_each_pair's_order": {"agree": 3, "disagree": 0}, "mean_difference": -0.283, "mean_absolute_difference_as_percent_of_the_mean_size": 10.0, "mean_absolute_difference_in_changes_between_members_as_percent_of_their_mean_size": 7.5}, "BEEF-vdW against rev-vdW-DF2": {"on_each_member's_sign": {"agree": 3, "disagree": 0}, "on_each_pair's_order": {"agree": 3, "disagree": 0}, "mean_difference": 0.21, "mean_absolute_difference_as_percent_of_the_mean_size": 7.4, "mean_absolute_difference_in_changes_between_members_as_percent_of_their_mean_size": 9.0}}}, {"quantity": "the change of work function, in eV", "methods_and_checks": ["Plane-wave PAW DFT in VASP 6.6.1, at 0 K with no vibrations. rev-vdW-DF2 relaxed the structures, and r²SCAN+rVV10, optB88-vdW and BEEF-vdW are single points on those. These calculations missed our marks against measured monolayers, as their changes of work function are off by 69 to 87%, mostly too negative, and their energies are unchecked. A second, harder search of 55 random layers found a packing over 0.1 eV lower for 3 of them, by up to 0.3 eV (16%). It moved their changes of work function, which depend strongly on the packing, by about 0.14 eV (12%) on average, and by up to 1.6 eV."], "members": [{"member": "R–COOH → RCOO* + H*", "rev-vdW-DF2": -0.12, "r²SCAN+rVV10": -0.07, "optB88-vdW": -0.12, "BEEF-vdW": -0.04}, {"member": "R–PO(OH)₂ → RPO₃H* + H*", "note": "Protons moved as it relaxed. In each cell the molecules have given 3 to the face, where by the equation they give 2. The values are of the relaxed structure.", "rev-vdW-DF2": 0.93, "r²SCAN+rVV10": 1.01, "optB88-vdW": 0.95, "BEEF-vdW": 1.07}, {"member": "R–SH → RS* + H*", "rev-vdW-DF2": 0.26, "r²SCAN+rVV10": 0.3, "optB88-vdW": 0.26, "BEEF-vdW": 0.35}], "agreement": {"margin": 0.3, "all methods": {"on_each_member's_sign": {"agree": 1, "disagree": 0, "too_close_to_tell": 2}, "on_each_pair's_order": {"agree": 3, "disagree": 0}}, "r²SCAN+rVV10 against rev-vdW-DF2": {"on_each_member's_sign": {"agree": 1, "disagree": 0, "too_close_to_tell": 2}, "on_each_pair's_order": {"agree": 3, "disagree": 0}, "mean_difference": 0.0567, "mean_absolute_difference_as_percent_of_the_mean_size": 13.0, "mean_absolute_difference_in_changes_between_members_as_percent_of_their_mean_size": 3.8}, "optB88-vdW against rev-vdW-DF2": {"on_each_member's_sign": {"agree": 1, "disagree": 0, "too_close_to_tell": 2}, "on_each_pair's_order": {"agree": 3, "disagree": 0}, "mean_difference": 0.00667, "mean_absolute_difference_as_percent_of_the_mean_size": 1.5, "mean_absolute_difference_in_changes_between_members_as_percent_of_their_mean_size": 1.9}, "BEEF-vdW against rev-vdW-DF2": {"on_each_member's_sign": {"agree": 1, "disagree": 0, "too_close_to_tell": 2}, "on_each_pair's_order": {"agree": 3, "disagree": 0}, "mean_difference": 0.103, "mean_absolute_difference_as_percent_of_the_mean_size": 23.7, "mean_absolute_difference_in_changes_between_members_as_percent_of_their_mean_size": 5.7}}}]}